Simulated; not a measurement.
{"property": "energy of slip along a plane", "host": "HfSi2", "host_structure": "C49", "slip": "slip by [1 0 0] on (0 0 1)", "series": ["The slip by [1 0 0] on (0 0 1) in C49 crystals", "Slip in C49 HfSi2"], "definition": "It's the generalised stacking-fault energy: the excess over the perfect crystal, for each unit of area, as the crystal above a plane slips on that below. Its highest value is the unstable fault energy, and isn't a dislocation's Peierls barrier. On the straight path the atoms and the cell relax only along the normal. Its second half mirrors its first. On the free path they also relax sideways, at right angles to the vector. No atom relaxes along the vector, and the plane keeps its smallest cell, so a lower route may exist. This slip was chosen for its wide gap and short vector, and needn't be one that the crystal uses. Where the plane has unlike gaps between its layers of atoms, the curve is for one of them, which the structure shows.", "method": "r²SCAN, with plane waves and PAW, in a leaning periodic cell of 36 atoms with no vacuum, and one slip plane in its 22 Å. The learned potential PET-MAD mapped 143 shifts, up to 1.3 Å to either side of the straight path. Its lowest route gave the free path's starts. The plane waves faded out smoothly about a cutoff of 330 eV, with Gaussian smearing of 0.2 eV, and energies are taken to zero width. It was relaxed on 9×5×1 (generalised) k-points, and its energy is on 15×8×2 (generalised). The DFT code's search for lower electronic states ran on each final structure, on the coarser mesh, and included magnetic ones. PBEsol, RPBE and LDA repeated the highest points as single points on r²SCAN's structures, at 300, 300 and 300 eV. The structures were scaled by 0.995 for PBEsol, 1.011 for RPBE and 0.988 for LDA, which brings the pure host to that functional's own volume. There is no spin–orbit coupling, and no vibration or temperature. Neighbours are listed out to 3.15 Å, or to 1.22 times the nearest one's distance if that is more.", "known_errors": "The energy of slip hasn't been checked against measurements. Cells half as long again moved six curves' tops by 0.3% on average. A search on a wider grid, with about four times the points, found no lower unbroken path for any of 20 curves drawn at random.", "geometry_r2SCAN": {"vector_in_the_printed_cells_ang": [-3.657, 0.0, 0.0], "its_length_ang": 3.657, "gap_between_the_atomic_planes_ang": 1.82}, "straight_path": {"highest_energy_mJ_per_m2": {"r2SCAN": 1859, "PBEsol": 1946, "RPBE": 1653, "LDA": 2017}, "agreement": "The methods agree on the sign. They span 364, or 19% of their mean size.", "its_share_of_the_vector": 0.5, "steepest_slope_r2SCAN_GPa": 22.17, "curve_r2SCAN": {"share_of_the_vector": [0.071, 0.143, 0.214, 0.286, 0.357, 0.429, 0.5], "energy_mJ_per_m2": [220, 741, 1273, 1576, 1746, 1833, 1859], "restoring_stress_GPa": [15.83, 22.11, 16.27, 8.62, 4.66, 2.01, 0.0], "expansion_along_the_normal_ang": [0.04, 0.14, 0.32, 0.49, 0.6, 0.67, 0.68], "shortest_distance_across_the_plane_ang": ["Si–Si 2.43", "Si–Si 2.42", "Si–Si 2.43", "Si–Si 2.45", "Si–Si 2.47", "Si–Si 2.49", "Si–Si 2.49"]}, "at_the_highest_point_r2SCAN": {"on_the_coarser_mesh_mJ_per_m2": 1876, "nearest_inequivalent_atoms": [{"element": "Si", "height_ang": -1.27, "neighbours_ang": "1 Si at 2.363, 1 Hf at 2.657, 2 Hf at 2.721, 2 Hf at 2.953", "bader_charge_e": -0.89}, {"element": "Si", "height_ang": 1.23, "neighbours_ang": "1 Si at 2.489, 2 Si at 2.536, 2 Hf at 2.785, 1 Hf at 2.825", "bader_charge_e": -0.56}, {"element": "Si", "height_ang": 1.25, "neighbours_ang": "1 Si at 2.363, 1 Hf at 2.657, 2 Hf at 2.721, 2 Hf at 2.953", "bader_charge_e": -0.89}, {"element": "Hf", "height_ang": 1.27, "neighbours_ang": "3 Si at 2.654, 1 Si at 2.722, 2 Si at 2.785, 2 Si at 2.953", "bader_charge_e": 1.51}, {"element": "Si", "height_ang": 2.99, "neighbours_ang": "2 Si at 2.536, 2 Si at 2.616, 1 Hf at 2.722, 2 Hf at 2.788, 1 Hf at 2.830", "bader_charge_e": -0.52}, {"element": "Si", "height_ang": 3.03, "neighbours_ang": "1 Si at 2.363, 1 Si at 2.425, 2 Hf at 2.653, 2 Hf at 2.709, 2 Hf at 2.954", "bader_charge_e": -0.93}], "cell_ang": [[3.657, 0.0, 0.0], [1.828, 7.296, 0.0], [-1.828, 0.0, 22.529]], "atoms_ang": ["Hf 3.657 1.543 0.828", "Si 1.828 3.644 0.838", "Si 3.657 6.520 0.837", "Hf 1.828 5.753 2.660", "Si 3.657 3.652 2.661", "Si 1.828 0.776 2.648", "Hf 3.657 1.543 4.458", "Si 1.828 3.644 4.498", "Si 3.657 6.520 4.479", "Hf 1.828 5.753 6.299", "Si 3.657 3.652 6.316", "Si 1.828 0.776 6.281", "Hf 0.000 1.543 8.064", "Si 1.828 3.644 8.187", "Si 3.657 6.520 8.145", "Hf 1.828 5.753 9.908", "Si 3.657 3.652 9.945", "Si 1.828 0.776 9.927", "Hf 1.828 1.543 12.470", "Si 0.000 3.644 12.433", "Si 1.828 6.520 12.451", "Hf 3.657 5.753 14.314", "Si 1.828 3.652 14.191", "Si 0.000 0.776 14.234", "Hf 1.828 1.543 16.079", "Si 0.000 3.644 16.062", "Si 1.828 6.520 16.098", "Hf 0.000 5.753 17.920", "Si 1.828 3.652 17.880", "Si 0.000 0.776 17.899", "Hf 1.828 1.543 19.718", "Si 0.000 3.644 19.717", "Si 1.828 6.520 19.731", "Hf 0.000 5.753 21.550", "Si 1.828 3.652 21.540", "Si 0.000 0.776 21.541"]}}, "free_path": {"highest_energy_mJ_per_m2": {"r2SCAN": 1375, "PBEsol": 1390, "RPBE": 1209, "LDA": 1452}, "agreement": "The methods agree on the sign. They span 243, or 18% of their mean size.", "its_share_of_the_vector": 0.67, "curve_r2SCAN": {"share_of_the_vector": [0.071, 0.143, 0.214, 0.286, 0.357, 0.429, 0.5, 0.571, 0.643, 0.67, 0.714, 0.786, 0.857, 0.929], "energy_mJ_per_m2": [212, 663, 1095, 1339, 1366, 1281, 1219, 1281, 1366, 1375, 1339, 1095, 663, 212], "restoring_stress_GPa": [14.69, 18.02, 13.56, 4.69, -1.7, -3.85, 0.0, 3.85, 1.7, -0.35, -4.7, -13.56, -18.02, -14.69], "expansion_along_the_normal_ang": [0.04, 0.12, 0.21, 0.32, 0.38, 0.4, 0.39, 0.4, 0.38, 0.37, 0.32, 0.21, 0.12, 0.04], "move_to_the_side_ang": [-0.06, -0.2, -0.39, -0.61, -0.8, -0.94, -0.97, -0.94, -0.8, -0.73, -0.61, -0.39, -0.2, -0.06], "shortest_distance_across_the_plane_ang": ["Si–Si 2.39", "Si–Si 2.38", "Si–Si 2.37", "Si–Si 2.37", "Si–Si 2.39", "Si–Si 2.43", "Si–Si 2.43", "Si–Si 2.43", "Si–Si 2.39", "Si–Si 2.39", "Si–Si 2.37", "Si–Si 2.37", "Si–Si 2.38", "Si–Si 2.39"]}, "at_the_highest_point_r2SCAN": {"on_the_coarser_mesh_mJ_per_m2": 1379, "nearest_inequivalent_atoms": [{"element": "Si", "height_ang": -1.16, "neighbours_ang": "1 Si at 2.448, 2 Si at 2.535, 1 Hf at 2.788, 2 Hf at 2.796, 1 Hf at 2.841", "bader_charge_e": -0.68}, {"element": "Hf", "height_ang": -1.13, "neighbours_ang": "2 Si at 2.685, 1 Si at 2.746, 1 Si at 2.763, 2 Si at 2.796, 3 Si at 2.844", "bader_charge_e": 1.49}, {"element": "Si", "height_ang": 0.96, "neighbours_ang": "1 Si at 2.351, 1 Si at 2.390, 1 Hf at 2.746, 2 Hf at 2.793, 2 Hf at 2.844", "bader_charge_e": -0.82}, {"element": "Hf", "height_ang": 1.04, "neighbours_ang": "2 Si at 2.685, 1 Si at 2.746, 1 Si at 2.763, 2 Si at 2.796, 3 Si at 2.843", "bader_charge_e": 1.49}, {"element": "Si", "height_ang": 1.07, "neighbours_ang": "1 Si at 2.448, 2 Si at 2.536, 1 Hf at 2.788, 2 Hf at 2.796, 1 Hf at 2.841", "bader_charge_e": -0.69}, {"element": "Si", "height_ang": 2.83, "neighbours_ang": "2 Si at 2.536, 2 Si at 2.595, 1 Hf at 2.763, 2 Hf at 2.810, 1 Hf at 2.824", "bader_charge_e": -0.54}], "cell_ang": [[3.657, 0.0, 0.0], [1.828, 7.296, 0.0], [1.207, 0.729, 22.214]], "atoms_ang": ["Hf 3.657 1.542 0.756", "Si 1.828 3.643 0.763", "Si 3.657 6.523 0.758", "Hf 1.828 5.754 2.579", "Si 3.657 3.651 2.585", "Si 1.828 0.771 2.576", "Hf 3.657 1.532 4.396", "Si 1.828 3.642 4.419", "Si 3.657 6.521 4.401", "Hf 1.828 5.753 6.221", "Si 3.657 3.644 6.240", "Si 1.828 0.759 6.226", "Hf 3.657 1.495 8.034", "Si 1.828 3.628 8.082", "Si 3.657 6.515 8.065", "Hf 5.485 5.735 9.870", "Si 3.657 3.620 9.838", "Si 1.828 0.617 9.955", "Hf 1.207 2.292 12.041", "Si 3.035 4.406 12.072", "Si 4.863 7.410 11.955", "Hf 3.035 6.532 13.876", "Si 4.863 4.398 13.829", "Si 3.035 1.512 13.846", "Hf 4.863 2.274 15.689", "Si 3.035 4.383 15.671", "Si 4.863 7.267 15.684", "Hf 3.035 6.495 17.515", "Si 4.863 4.385 17.492", "Si 3.035 1.506 17.510", "Hf 4.863 2.273 19.332", "Si 3.035 4.376 19.325", "Si 4.863 7.256 19.334", "Hf 3.035 6.485 21.155", "Si 4.863 4.384 21.148", "Si 3.035 1.504 21.152"]}}, "perfect_crystal_r2SCAN": {"space_group": "Cmcm (63)", "unstrained_cell_to_which_the_indices_refer": {"a_ang": 3.657, "b_ang": 14.592, "c_ang": 3.641, "alpha": 90.0, "beta": 90.0, "gamma": 90.0}, "bulk_modulus_at_fixed_shape_and_sites_GPa": 142, "atoms": [{"element": "Hf", "neighbours_ang": "4 Si at 2.692, 4 Si at 2.785, 2 Si at 2.953", "bader_charge_e": 1.46}, {"element": "Si", "neighbours_ang": "4 Si at 2.580, 4 Hf at 2.785", "bader_charge_e": -0.57}]}, "run_times": ["r²SCAN relaxation of the perfect crystal, in the DFT code (6 atoms): 88 s on 8 vCPUs (AMD EPYC).", "a search of paths of slip on the learned potential PET-MAD (24 atoms): 52 s on 16 vCPUs (AMD EPYC).", "r²SCAN single points of the perfect crystal, in the DFT code (36 atoms): 168 s on 8 vCPUs (AMD EPYC).", "r²SCAN relaxations and single points along a slip, in the DFT code, 22 runs (36 atoms): 150 to 371 s each on 16 vCPUs (AMD EPYC).", "PBEsol search for the perfect crystal's volume, in the DFT code (6 atoms): 27 s on 8 vCPUs (AMD EPYC).", "PBEsol single points on r²SCAN's structures, in the DFT code (36 atoms): 155 s on 16 vCPUs (AMD EPYC).", "RPBE search for the perfect crystal's volume, in the DFT code (6 atoms): 34 s on 8 vCPUs (AMD EPYC).", "RPBE single points on r²SCAN's structures, in the DFT code (36 atoms): 157 s on 16 vCPUs (AMD EPYC).", "LDA search for the perfect crystal's volume, in the DFT code (6 atoms): 23 s on 8 vCPUs (AMD EPYC).", "LDA single points on r²SCAN's structures, in the DFT code (36 atoms): 181 s on 16 vCPUs (AMD EPYC)."]}